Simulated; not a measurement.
{"subject": "Diffusion of C along the (10-13)[1-210] symmetric tilt boundary of Ru (hcp)", "series": ["Solutes and the host's own atoms diffusing along the (10-13)[1-210] symmetric tilt boundary of Ru (hcp), in which the moving element changes", "Diffusion of C along grain boundaries of Ru (hcp), in which the boundary changes", "Diffusion of C along the (10-13)[1-210] symmetric tilt boundary of metals, in which the host changes"], "method": "Plane-wave PAW r²SCAN, at a cutoff of 450 eV, with no spin–orbit coupling, zero-point energy, tunnelling or entropy. The periodic cell has 132 sites and one defect, 8.1 Å from its images. Its size is fixed, as are the atoms at its second boundary, 13.5 Å away. The perfect crystal's cell has 96 sites, and meshes that are about as dense. A learned potential proposed the defect's forms and the hops between them, some of several atoms at once, within about 4.5 Å of the boundary. An optimiser of ours then relaxed on r²SCAN's forces the forms that might be lowest, and the forms and saddles of the lowest routes, aiming at 0.03 eV/Å, on 6 k-points and with a Gaussian smearing of 0.25 eV. Those runs had no spin. Hops in which atoms pass from site to site in a ring round the cell were left out. Each relaxed hop was traced from end to end, in steps that move no atom by more than about 1 Å, so a short one may have no points but its ends and its top. No frequencies were calculated. Each energy is a single point on 30 k-points, with a search for lower electronic states, extrapolated from a smearing of 0.15 eV. There the program solves a few k-points and interpolates to the rest, and the search's trials take a coarser mesh. The other methods are such single points on r²SCAN's deciding structures, on 30 k-points, scaled to their own volume of Ru: PBEsol (390 eV, lengths × 0.9954) and RPBE (390 eV, lengths × 1.0116). Lengths, charges and moments are r²SCAN's. A route is a chain of hops that carries C on without end, at least partly along the named direction, and its migration barrier is its highest point over that defect's lowest form. Each activation energy counts from the lowest state in its own cell, so where the boundary binds the mover it can have a higher one than the crystal and still carry more. An activation energy adds the cost of forming that defect from the lowest state of C in the same cell, with the host's atoms taken from or given to the perfect crystal. C was made to travel only as an interstitial.", "known_errors": "In random cases without a gap, a second search, twice as hard and on another potential, changed the easiest direction's value by 0.03 eV on average (2% of the mean value), and by over 0.1 eV in 4 of 32, and the other direction's by 0.02 eV on average (1% of the mean value), and by over 0.1 eV in 3 of 32. In tests, mostly of metals' grain boundaries, a new search in a cell of about twice the area changed the easiest direction's value by 0.15 eV on average (8% of the mean value), and by over 0.1 eV in 7 of 12, and the other direction's by 0.13 eV on average (6% of the mean value), and by over 0.1 eV in 3 of 11. One ordered boundary or interface at 0 K isn't a real one, which is more disordered and has many routes.", "lab_check": "This sort missed its lab check, of activation energies in metals. Differences between guests in one metal were off by 0.41 eV, or 148% of their measured size. Differences between metals' self-diffusion were off by 0.50 eV, or 54% of their measured size. Most guests' measurements are of the triple product, which includes segregation, and were compared with the route's top over the guest in the perfect crystal. The median of three of our higher-energy boundaries stood for a polycrystal. Each was taken in its easiest direction, though a real polycrystal needs the harder ones too.", "clean_boundary": {"method": "r²SCAN", "crystal": "hcp", "disorientation_deg": 62.47, "energy_J_m2": 0.772, "excess_volume_A": 0.11, "work_of_separation_J_m2": 5.85, "roomiest_hole_radius_A": 2.06, "roomiest_hole_radius_in_the_bulk_A": 1.89, "repeat_in_coincidence_cells": 1, "found_by": "A search of 1,768 trials on interatomic potentials, ranked by the learned PET-MAD, varied the grains' slide, the boundary's number of atoms and its repeat, at the crystal's composition. r²SCAN relaxed the lowest candidates, and this is the lowest of those that ended soundly, or the simplest that ties with it."}, "in_the_perfect_crystal": [{"defect": "C on a site", "searched": {"PET-MAD": {"starts": 5, "forms": 1}, "r²SCAN": {"forms": 1}}, "forms": [{"form": "A", "C": {"neighbours_A": {"Ru": [1.97, 1.97, 1.98, 1.98, 2.21]}, "next_atom_beyond_those_A": 3.15, "Voronoi_volume_A3": 11.5, "from_the_nearest_Ru_site_A": 1.59, "Bader_charge_e": -0.76}, "over_the_lowest_form_eV": {"r²SCAN": 0.0}}], "lowest_form_over_the_lowest_state_of_C_here_eV": {"r²SCAN": 1.9, "PBEsol": 2.12, "RPBE": 1.84}}, {"defect": "C as an interstitial", "searched": {"PET-MAD": {"starts": 23, "forms": 2, "paths": 15}, "r²SCAN": {"forms": 1, "paths": 1, "further_tops_looked_at": 1}}, "forms": [{"form": "A", "C": {"neighbours_A": {"Ru": [2.0, 2.0, 2.0, 2.0, 2.0, 2.0]}, "next_atom_beyond_those_A": 3.34, "Voronoi_volume_A3": 8.0, "Bader_charge_e": -0.9}, "over_the_lowest_form_eV": {"r²SCAN": 0.0}}], "lowest_form_over_the_lowest_state_of_C_here_eV": {"r²SCAN": 0.0, "PBEsol": 0.0, "RPBE": 0.0}, "main_hops": [{"hop": 1, "between_forms": ["A", "A"], "atoms_that_move_A": [["C", 2.13]], "C_at_the_top": {"neighbours_A": {"Ru": [1.83, 1.83, 1.83]}, "next_atom_beyond_those_A": 2.65, "Voronoi_volume_A3": 9.3, "Bader_charge_e": -0.63}, "top_over_its_two_ends_eV": {"r²SCAN": [1.46, 1.46]}, "top_over_the_lowest_form_eV": {"r²SCAN": 1.46}}], "lowest_route_in_any_direction": {"hops_in_a_repeat": 2, "repeat_A": 4.26, "highest_hop": 1, "migration_barrier_eV": {"r²SCAN": 1.46, "PBEsol": 1.58, "RPBE": 1.39}}}], "at_the_boundary": [{"defect": "C on a site", "searched": {"PET-MAD": {"starts": 24, "forms": 10}, "r²SCAN": {"forms": 2}}, "forms": [{"form": "A", "C": {"height_A": 0.24, "neighbours_A": {"Ru": [2.02, 2.07, 2.07, 2.13, 2.25, 2.35]}, "next_atom_beyond_those_A": 2.84, "Voronoi_volume_A3": 11.2, "from_the_nearest_Ru_site_A": 1.88, "Bader_charge_e": -0.82}, "over_the_lowest_form_eV": {"r²SCAN": 0.0}}], "lowest_form_over_the_lowest_state_of_C_here_eV": {"r²SCAN": 1.57, "PBEsol": 1.78, "RPBE": 1.53}}, {"defect": "C as an interstitial", "searched": {"PET-MAD": {"starts": 76, "forms": 21, "paths": 224}, "r²SCAN": {"forms": 7, "paths": 7, "further_tops_looked_at": 17}}, "forms": [{"form": "A", "C": {"height_A": 0.0, "neighbours_A": {"Ru": [2.09, 2.09, 2.09, 2.09, 2.09, 2.09]}, "next_atom_beyond_those_A": 2.64, "Voronoi_volume_A3": 8.7, "Bader_charge_e": -0.87}, "over_the_lowest_form_eV": {"r²SCAN": 0.0}}, {"form": "B", "C": {"height_A": 0.0, "neighbours_A": {"Ru": [1.96, 1.96, 1.96, 1.96, 2.03]}, "next_atom_beyond_those_A": 2.85, "Voronoi_volume_A3": 9.0, "Bader_charge_e": -0.81}, "over_the_lowest_form_eV": {"r²SCAN": 0.35}}, {"form": "C", "C": {"height_A": 1.24, "neighbours_A": {"Ru": [1.97, 1.97, 2.0, 2.03, 2.03, 2.03]}, "next_atom_beyond_those_A": 3.17, "Voronoi_volume_A3": 8.1, "Bader_charge_e": -0.89}, "over_the_lowest_form_eV": {"r²SCAN": 0.92}}, {"form": "D", "C": {"height_A": 0.0, "neighbours_A": {"Ru": [2.0, 2.0, 2.0, 2.0, 2.0, 2.08]}, "next_atom_beyond_those_A": 3.34, "Voronoi_volume_A3": 8.2, "Bader_charge_e": -0.89}, "over_the_lowest_form_eV": {"r²SCAN": 1.03}}, {"form": "E", "C": {"height_A": 0.0, "neighbours_A": {"Ru": [1.9, 1.9, 1.91, 1.91]}, "next_atom_beyond_those_A": 2.75, "Voronoi_volume_A3": 9.8, "Bader_charge_e": -0.7}, "over_the_lowest_form_eV": {"r²SCAN": 1.19}}, {"form": "F", "C": {"height_A": 3.01, "neighbours_A": {"Ru": [1.98, 1.98, 2.0, 2.0, 2.01, 2.07]}, "next_atom_beyond_those_A": 3.31, "Voronoi_volume_A3": 8.1, "Bader_charge_e": -0.9}, "over_the_lowest_form_eV": {"r²SCAN": 1.27}}, {"form": "G", "C": {"height_A": 1.31, "neighbours_A": {"Ru": [1.86, 1.86, 1.89, 1.91]}, "next_atom_beyond_those_A": 2.61, "Voronoi_volume_A3": 9.6, "Bader_charge_e": -0.68}, "over_the_lowest_form_eV": {"r²SCAN": 2.28}}], "lowest_form_over_the_lowest_state_of_C_here_eV": {"r²SCAN": 0.0, "PBEsol": 0.0, "RPBE": 0.0}, "main_hops": [{"hop": 1, "between_forms": ["D", "E"], "atoms_that_move_A": [["C", 1.7]], "C_at_the_top": {"height_A": 0.0, "neighbours_A": {"Ru": [1.85, 1.91, 1.91]}, "next_atom_beyond_those_A": 2.38, "Voronoi_volume_A3": 9.5, "Bader_charge_e": -0.73}, "top_over_its_two_ends_eV": {"r²SCAN": [0.58, 0.41]}, "top_over_the_lowest_form_eV": {"r²SCAN": 1.6}}, {"hop": 2, "between_forms": ["F", "C"], "atoms_that_move_A": [["C", 2.09]], "C_at_the_top": {"height_A": 2.09, "neighbours_A": {"Ru": [1.84, 1.87, 1.87]}, "next_atom_beyond_those_A": 2.54, "Voronoi_volume_A3": 9.3, "Bader_charge_e": -0.66}, "top_over_its_two_ends_eV": {"r²SCAN": [1.04, 1.39]}, "top_over_the_lowest_form_eV": {"r²SCAN": 2.31}}, {"hop": 3, "between_forms": ["G", "D"], "atoms_that_move_A": [["C", 1.57]], "C_at_the_top": {"height_A": 0.83, "neighbours_A": {"Ru": [1.84, 1.85, 1.85]}, "next_atom_beyond_those_A": 2.22, "Voronoi_volume_A3": 9.5, "Bader_charge_e": -0.69}, "top_over_its_two_ends_eV": {"r²SCAN": [0.11, 1.36]}, "top_over_the_lowest_form_eV": {"r²SCAN": 2.39}}, {"hop": 4, "between_forms": ["B", "C"], "atoms_that_move_A": [["C", 2.63]], "C_at_the_top": {"height_A": 1.03, "neighbours_A": {"Ru": [1.84, 1.88, 1.88, 1.99]}, "next_atom_beyond_those_A": 2.68, "Voronoi_volume_A3": 9.9, "Bader_charge_e": -0.67}, "top_over_its_two_ends_eV": {"r²SCAN": [2.18, 1.61]}, "top_over_the_lowest_form_eV": {"r²SCAN": 2.53}}, {"hop": 5, "between_forms": ["G", "F"], "atoms_that_move_A": [["C", 2.17]], "C_at_the_top": {"height_A": 2.4, "neighbours_A": {"Ru": [1.83, 1.86, 1.9]}, "next_atom_beyond_those_A": 2.25, "Voronoi_volume_A3": 9.3, "Bader_charge_e": -0.72}, "top_over_its_two_ends_eV": {"r²SCAN": [0.27, 1.27]}, "top_over_the_lowest_form_eV": {"r²SCAN": 2.55}}], "lowest_route_along_[1-210]": {"hops_in_a_repeat": 2, "repeat_A": {"[1-210]": 2.7, "[30-3-2]": 0.0}, "highest_hop": 1, "migration_barrier_eV": {"r²SCAN": 1.6, "PBEsol": 1.82, "RPBE": 1.51}}, "lowest_route_along_[30-3-2]": {"hops_in_a_repeat": 7, "repeat_A": {"[1-210]": 4.06, "[30-3-2]": 8.22}, "highest_hop": 5, "migration_barrier_eV": {"r²SCAN": 2.55, "PBEsol": 2.79, "RPBE": 2.37}}}], "result": {"in the perfect crystal": {"carried_in_r²SCAN_by": "C as an interstitial", "activation_energy_eV": {"r²SCAN": 1.46, "PBEsol": 1.58, "RPBE": 1.39}}, "along [1-210]": {"carried_in_r²SCAN_by": "C as an interstitial", "activation_energy_eV": {"r²SCAN": 1.6, "PBEsol": 1.82, "RPBE": 1.51}}, "along [30-3-2]": {"carried_in_r²SCAN_by": "C as an interstitial", "activation_energy_eV": {"r²SCAN": 2.55, "PBEsol": 2.79, "RPBE": 2.37}}, "segregation_energy_eV_negative_if_bound": {"r²SCAN": -1.33, "PBEsol": -1.43, "RPBE": -1.19}, "easiest_top_over_the_lowest_state_in_the_perfect_crystal_eV": {"r²SCAN": 0.27, "PBEsol": 0.39, "RPBE": 0.32}, "easiest_direction_less_the_perfect_crystal_eV": {"r²SCAN": 0.15, "PBEsol": 0.24, "RPBE": 0.12}, "agreement": "The methods agree on the sign. In r²SCAN, PBEsol and RPBE the activation energy is higher along the boundary. They span 0.12 eV, or 50% of the largest.", "with_the_segregation_energy_counted": {"about": "That difference plus the segregation energy is the change in the activation energy of the flux of C, while it's dilute and in equilibrium with the perfect crystal. A strongly bound one soon fills its sites, and then gains less.", "easiest_direction_less_the_perfect_crystal_eV": {"r²SCAN": -1.19, "PBEsol": -1.19, "RPBE": -1.08}, "agreement": "The methods agree on the sign. In r²SCAN, PBEsol and RPBE that flux has a lower activation energy along the boundary. They span 0.11 eV, or 9% of the largest."}, "log10_rates": {"about": "The common logarithm of (kT/h) exp(−E/kT), per second, with that activation energy as E. The prefactor is assumed, and entropies and correlation are left out, so it may be off by a few powers of ten.", "at_100_C": {"easiest direction": {"r²SCAN": -8.7, "PBEsol": -11.7, "RPBE": -7.5, "spread": 4.2}, "perfect crystal": {"r²SCAN": -6.8, "PBEsol": -8.4, "RPBE": -5.9, "spread": 2.5}}, "at_400_C": {"easiest direction": {"r²SCAN": 1.2, "PBEsol": -0.5, "RPBE": 1.8, "spread": 2.3}, "perfect crystal": {"r²SCAN": 2.2, "PBEsol": 1.3, "RPBE": 2.7, "spread": 1.4}}}}, "structures": {"of": "C as an interstitial, at the boundary, relaxed in r²SCAN", "cell_A": [[8.1123, 0.0, 0.0], [4.0562, 8.2173, 0.0], [0.0, 0.0, 26.9493]], "boundary_at_z_A": 13.47, "symbols": "Ru Ru Ru Ru Ru Ru Ru Ru Ru Ru Ru Ru Ru Ru Ru Ru Ru Ru Ru Ru Ru Ru Ru Ru Ru Ru Ru Ru Ru Ru Ru Ru Ru Ru Ru Ru Ru Ru Ru Ru Ru Ru Ru Ru Ru Ru Ru Ru Ru Ru Ru Ru Ru Ru Ru Ru Ru Ru Ru Ru Ru Ru Ru Ru Ru Ru Ru Ru Ru Ru Ru Ru Ru Ru Ru Ru Ru Ru Ru Ru Ru Ru Ru Ru Ru Ru Ru Ru Ru Ru Ru Ru Ru Ru Ru Ru Ru Ru Ru Ru Ru Ru Ru Ru Ru Ru Ru Ru Ru Ru Ru Ru Ru Ru Ru Ru Ru Ru Ru Ru Ru Ru Ru Ru Ru Ru Ru Ru Ru Ru Ru Ru C", "lowest_form_A": [[2.03, 3.55, 0.0], [-0.68, 7.32, 0.0], [2.03, 1.07, 1.26], [0.68, 5.48, 1.33], [0.68, 5.48, 25.62], [2.03, 1.07, 25.69], [4.73, 3.55, 0.0], [2.03, 7.32, 0.0], [4.73, 1.07, 1.26], [3.38, 5.48, 1.33], [3.38, 5.48, 25.62], [4.73, 1.07, 25.69], [7.44, 3.55, 0.0], [4.73, 7.32, 0.0], [7.44, 1.07, 1.26], [6.08, 5.48, 1.33], [6.08, 5.48, 25.62], [7.44, 1.07, 25.69], [0.67, 3.08, 2.32], [-0.68, 7.54, 2.62], [-0.68, 5.1, 3.57], [2.03, 1.34, 3.83], [0.68, 7.1, 4.81], [0.68, 3.34, 4.99], [0.68, 0.89, 6.02], [-0.68, 5.33, 6.22], [2.03, 2.89, 7.24], [0.68, 7.32, 7.43], [0.68, 4.88, 8.46], [0.68, 1.12, 8.64], [-0.68, 6.88, 9.62], [2.03, 3.12, 9.89], [2.02, 0.7, 10.84], [0.68, 5.11, 11.08], [0.68, 2.71, 12.13], [-0.69, 7.14, 12.18], [-0.69, 4.66, 13.48], [2.03, 0.87, 13.48], [-0.69, 7.14, 14.78], [0.68, 2.71, 14.82], [0.68, 5.11, 15.87], [2.02, 0.7, 16.11], [2.03, 3.12, 17.06], [-0.68, 6.87, 17.34], [0.68, 1.12, 18.31], [0.68, 4.88, 18.49], [0.68, 7.32, 19.52], [2.03, 2.89, 19.71], [-0.68, 5.33, 20.73], [0.68, 0.89, 20.93], [0.68, 3.34, 21.96], [0.68, 7.1, 22.14], [2.03, 1.34, 23.12], [-0.68, 5.1, 23.38], [-0.68, 7.54, 24.34], [0.67, 3.08, 24.63], [3.38, 3.08, 2.32], [2.03, 7.54, 2.62], [2.03, 5.1, 3.57], [4.73, 1.34, 3.83], [3.38, 7.1, 4.81], [3.38, 3.34, 4.99], [3.38, 0.89, 6.02], [2.03, 5.33, 6.22], [4.73, 2.89, 7.24], [3.38, 7.32, 7.43], [3.38, 4.88, 8.46], [3.38, 1.11, 8.64], [2.03, 6.88, 9.62], [4.73, 3.12, 9.88], [4.73, 0.7, 10.84], [3.4, 5.13, 11.13], [3.38, 2.72, 12.14], [2.04, 7.14, 12.18], [2.04, 4.66, 13.48], [4.73, 0.92, 13.48], [2.04, 7.14, 14.77], [3.38, 2.72, 14.81], [3.4, 5.13, 15.82], [4.73, 0.7, 16.11], [4.73, 3.12, 17.07], [2.03, 6.87, 17.34], [3.38, 1.11, 18.31], [3.38, 4.88, 18.49], [3.38, 7.32, 19.52], [4.73, 2.89, 19.72], [2.03, 5.33, 20.73], [3.38, 0.89, 20.93], [3.38, 3.34, 21.96], [3.38, 7.1, 22.14], [4.73, 1.34, 23.12], [2.03, 5.1, 23.38], [2.03, 7.54, 24.34], [3.38, 3.08, 24.63], [6.08, 3.08, 2.32], [4.73, 7.54, 2.61], [4.73, 5.1, 3.57], [7.44, 1.34, 3.83], [6.08, 7.1, 4.81], [6.08, 3.34, 4.99], [6.08, 0.89, 6.02], [4.73, 5.33, 6.22], [7.44, 2.89, 7.24], [6.08, 7.32, 7.43], [6.08, 4.88, 8.46], [6.09, 1.11, 8.64], [4.73, 6.88, 9.62], [7.44, 3.12, 9.89], [7.45, 0.7, 10.84], [6.07, 5.13, 11.13], [6.08, 2.72, 12.14], [4.73, 7.15, 12.21], [4.73, 4.67, 13.47], [7.44, 0.87, 13.48], [4.73, 7.15, 14.74], [6.08, 2.72, 14.81], [6.07, 5.13, 15.82], [7.45, 0.7, 16.11], [7.44, 3.12, 17.06], [4.73, 6.88, 17.33], [6.08, 1.11, 18.31], [6.08, 4.88, 18.49], [6.08, 7.32, 19.52], [7.44, 2.89, 19.71], [4.73, 5.33, 20.73], [6.08, 0.89, 20.93], [6.08, 3.34, 21.96], [6.08, 7.1, 22.14], [7.44, 1.34, 23.12], [4.73, 5.1, 23.38], [4.73, 7.54, 24.34], [6.08, 3.08, 24.63], [0.68, 6.24, 13.48]], "top_of_the_easiest_route_A": [[2.03, 3.55, 0.0], [-0.68, 7.32, 0.0], [2.03, 1.07, 1.26], [0.68, 5.48, 1.33], [0.68, 5.48, 25.62], [2.03, 1.07, 25.69], [4.73, 3.55, 0.0], [2.03, 7.32, 0.0], [4.73, 1.07, 1.26], [3.38, 5.48, 1.33], [3.38, 5.48, 25.62], [4.73, 1.07, 25.69], [7.44, 3.55, 0.0], [4.73, 7.32, 0.0], [7.44, 1.07, 1.26], [6.08, 5.48, 1.33], [6.08, 5.48, 25.62], [7.44, 1.07, 25.69], [0.67, 3.08, 2.32], [-0.68, 7.54, 2.61], [-0.68, 5.1, 3.56], [2.03, 1.34, 3.83], [0.68, 7.1, 4.8], [0.68, 3.33, 4.98], [0.68, 0.89, 6.01], [-0.67, 5.33, 6.21], [2.03, 2.88, 7.22], [0.68, 7.32, 7.42], [0.68, 4.87, 8.45], [0.68, 1.11, 8.62], [-0.67, 6.88, 9.61], [2.05, 3.12, 9.84], [2.04, 0.66, 10.81], [0.65, 5.14, 11.1], [0.72, 2.63, 11.99], [-0.66, 7.21, 12.17], [-1.05, 5.1, 13.48], [2.06, 0.81, 13.48], [-0.66, 7.21, 14.78], [0.71, 2.63, 14.96], [0.65, 5.14, 15.84], [2.04, 0.66, 16.14], [2.05, 3.12, 17.11], [-0.67, 6.88, 17.34], [0.68, 1.11, 18.33], [0.68, 4.87, 18.5], [0.68, 7.32, 19.53], [2.03, 2.88, 19.73], [-0.67, 5.33, 20.74], [0.68, 0.89, 20.94], [0.68, 3.33, 21.97], [0.68, 7.1, 22.15], [2.03, 1.34, 23.12], [-0.68, 5.1, 23.39], [-0.68, 7.54, 24.34], [0.67, 3.08, 24.63], [3.38, 3.08, 2.32], [2.03, 7.54, 2.61], [2.03, 5.1, 3.57], [4.73, 1.34, 3.83], [3.38, 7.1, 4.8], [3.38, 3.33, 4.99], [3.38, 0.89, 6.02], [2.03, 5.32, 6.21], [4.73, 2.89, 7.23], [3.38, 7.32, 7.42], [3.38, 4.89, 8.44], [3.39, 1.11, 8.63], [2.01, 6.86, 9.63], [4.74, 3.13, 9.88], [4.76, 0.72, 10.83], [3.35, 5.12, 11.13], [3.37, 2.72, 12.13], [2.03, 7.15, 12.2], [1.95, 4.67, 13.47], [4.73, 0.88, 13.48], [2.03, 7.15, 14.75], [3.37, 2.72, 14.83], [3.35, 5.12, 15.82], [4.76, 0.72, 16.12], [4.74, 3.13, 17.07], [2.01, 6.86, 17.32], [3.39, 1.11, 18.32], [3.38, 4.89, 18.51], [3.38, 7.32, 19.53], [4.74, 2.89, 19.72], [2.03, 5.32, 20.74], [3.38, 0.89, 20.94], [3.38, 3.33, 21.96], [3.38, 7.1, 22.15], [4.73, 1.34, 23.12], [2.03, 5.1, 23.38], [2.03, 7.54, 24.34], [3.38, 3.08, 24.64], [6.08, 3.08, 2.32], [4.73, 7.54, 2.61], [4.73, 5.1, 3.56], [7.44, 1.34, 3.83], [6.08, 7.1, 4.8], [6.08, 3.34, 4.98], [6.08, 0.89, 6.02], [4.73, 5.33, 6.21], [7.44, 2.88, 7.22], [6.08, 7.33, 7.42], [6.08, 4.88, 8.44], [6.09, 1.11, 8.63], [4.72, 6.88, 9.61], [7.43, 3.11, 9.86], [7.44, 0.67, 10.83], [6.05, 5.15, 11.07], [6.1, 2.73, 12.13], [4.74, 7.14, 12.2], [4.59, 4.64, 13.48], [7.4, 0.82, 13.47], [4.74, 7.15, 14.76], [6.1, 2.73, 14.82], [6.05, 5.15, 15.88], [7.44, 0.67, 16.12], [7.43, 3.11, 17.09], [4.72, 6.88, 17.34], [6.09, 1.11, 18.32], [6.08, 4.88, 18.51], [6.08, 7.33, 19.53], [7.44, 2.88, 19.73], [4.73, 5.33, 20.74], [6.08, 0.89, 20.94], [6.08, 3.34, 21.96], [6.08, 7.1, 22.14], [7.44, 1.34, 23.12], [4.73, 5.1, 23.39], [4.73, 7.54, 24.34], [6.08, 3.08, 24.63], [-0.12, 3.5, 13.48]]}, "run_times": ["search for forms and paths on the learned potential PET-MAD, 15 runs (96 to 133 atoms): 1 to 633 s each on 8 vCPUs (AMD EPYC, AMD EPYC 9755, Intel Xeon).", "search for forms and paths on the learned potential PET-MAD, 2 runs (132 to 133 atoms): 19 to 1,664 s each on 16 vCPUs (AMD EPYC, AMD EPYC 9755).", "r²SCAN relaxations of forms, paths and saddles in the DFT code, 33 runs (96 to 133 atoms): 205 to 4,163 s each on 8 vCPUs (AMD EPYC, Intel Xeon).", "force constants on the learned potential PET-MAD, from which DFT's optimiser starts (132 atoms): 60 s on 8 vCPUs (AMD EPYC 9755).", "r²SCAN relaxations of forms, paths and saddles in the DFT code (132 atoms): 14 s on one H100.", "r²SCAN single point, with a search for lower electronic states, in the DFT code, 13 runs (132 to 133 atoms): 45 to 53 s each on one H100.", "PBEsol stresses of the perfect crystal, for its lattice, in the DFT code (2 atoms): 13 s on 16 vCPUs (AMD EPYC).", "PBEsol single point, with a search for lower electronic states, in the DFT code, 6 runs (132 to 133 atoms): 23 to 27 s each on one H100.", "RPBE stresses of the perfect crystal, for its lattice, in the DFT code (2 atoms): 13 s on 16 vCPUs (AMD EPYC).", "RPBE single point, with a search for lower electronic states, in the DFT code, 6 runs (132 to 133 atoms): 23 to 42 s each on one H100.", "r²SCAN single point, with a search for lower electronic states, in the DFT code (132 atoms): 51 s on one H200.", "r²SCAN single point, with a search for lower electronic states, in the DFT code, 4 runs (96 to 97 atoms): 676 to 835 s each on 8 vCPUs (AMD EPYC).", "PBEsol single point, with a search for lower electronic states, in the DFT code, 4 runs (96 to 97 atoms): 264 to 1,004 s each on 8 vCPUs (AMD EPYC, Intel Xeon).", "RPBE single point, with a search for lower electronic states, in the DFT code, 4 runs (96 to 97 atoms): 291 to 504 s each on 8 vCPUs (AMD EPYC, Intel Xeon)."]}